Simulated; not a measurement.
{"formula": "BiZr2Se6", "space_group": "C2/m", "property": "orbital make-up of the electronic states", "method": {"name": "r²SCAN+rVV10, with Löwdin's projections of the states", "program": "our DFT code", "known_error": "In our tests on 61 crystals, our DFT code and VASP agreed within 0.05 eV on a centre and 1 point on a share nine times in ten, but another choice of orbitals often changes a share by 10 to 60% of itself, and typically moves a centre by 0.1 eV, or by 0.3 for an early metal's d and 0.7 for a metal's p."}, "notes": ["Our DFT code projects the states on free atoms' orbitals, made orthogonal by Löwdin's method, and our own script averages over energy, so counts and shares are approximate.", "A shell's centre is the mean energy of the middle 80% of its filled states, over all its element's atoms, and its marks are the means around their 10% and 90% points. Its count includes its share of the bonds, so a formally empty shell has one too.", "Energies are from the Fermi level, and states are counted down to −17 eV. A shell may have gaps between its marks, so its centre is a mean and needn't be a level. Weight in a distant band can pull a mark far out, and the centre too.", "Densities of states are of both spins, and are converged to about 5%, except beside narrow peaks and in dips. Those at the Fermi level are averaged over about 0.1 eV, so beside a steep edge they take in its tail.", "The rest of the states lies in shells that aren't named, such as most elements' outer s, or in no orbital, as between the atoms. Most metals' empty p shells aren't projected on, so their neighbours' counts and shares take in part of that weight.", "These states are calculated without spin–orbit coupling, which would split Bi 6p and Se 4p."], "values": {"filled_shells": {"Zr 4d": {"electrons_per_atom": 2.6, "centre_eV": null, "lower_mark_eV": null, "upper_mark_eV": -1.0}, "Bi 6s": {"electrons_per_atom": 1.9, "centre_eV": -10.29, "lower_mark_eV": -13.7, "upper_mark_eV": -4.2}, "Bi 6p": {"electrons_per_atom": 2.3, "centre_eV": null, "lower_mark_eV": null, "upper_mark_eV": -1.7}, "Se 4p": {"electrons_per_atom": 4.5, "centre_eV": -2.1, "lower_mark_eV": -3.9, "upper_mark_eV": -0.5}}, "states_at_the_fermi_level_per_eV_per_atom": 0.29, "mean_states_per_eV_per_atom_in_ranges_from_the_fermi_level": {"−1.5 to 0 eV": 0.82, "−0.3 to 0 eV": 0.58, "0 to 0.3 eV": 0.24, "0 to 1.5 eV": 0.09}, "shares_at_the_fermi_level_percent": {"Se 4p": 87, "Zr 4d": 6, "Bi 6s": 3, "Bi 6p": 2, "the rest": 3}, "states_at_the_fermi_level_per_eV_per_atom_of_its_element": {"Zr 4d": 0.077, "Bi 6s": 0.081, "Bi 6p": 0.04, "Se 4p": 0.38}}, "structure": {"cell": {"a": 17.435, "b": 3.827, "c": 7.381, "beta": 100.72}, "sites": [["Zr", "4i", 0.3307, 0, 0.6613], ["Bi", "2a", 0, 0, 0], ["Se", "4i", 0.1691, 0, 0.0853], ["Se", "4i", 0.173, 0, 0.599], ["Se", "4i", 0.4892, 0, 0.7056]], "relaxed_in": "r²SCAN+rVV10", "starting_structure": "a guess, made by putting other elements into a known structure and scaling its cell"}, "ground_state": {"method": "r²SCAN+rVV10", "program": "our DFT code", "energy_above_hull_meV_per_atom": 100, "magnetic_order": "none"}, "notes_on_the_results": {"notes": ["Part of Zr 4d lies far down, among the s bands, which pull its lower mark down to −8.9 eV, and can pull its centre too, which comes out at −2.74 eV, so neither is given as a value.", "Part of Bi 6p lies far down, among the s bands, which pull its lower mark down to −11.8 eV, and can pull its centre too, which comes out at −4.13 eV, so neither is given as a value.", "Within 1.5 eV of the Fermi level the density of states, per eV and atom and averaged over about 0.1 eV, is highest (1.01) at −1.20 eV. Unaveraged, it is under 0.002, as in a gap or a very light band, from about +0.73 to +1.08 eV."]}, "run_times": {"this_property": ["Our DFT code, r²SCAN+rVV10 single point with density of states (9 atoms, 500 k-points, 2,916-point k-mesh for the density of states): 70 s on 16 vCPUs (AMD EPYC)."]}}